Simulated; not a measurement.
{"material": "amorphous Al₅₅Si₄₅ oxynitride with 24% N", "family": "silicate, aluminate and oxynitride glasses", "design": {"Al": 55, "Mg": 0, "Sr": 0, "La": 0, "Y": 0, "Sc": 0, "Ta": 0, "Ti": 0, "nitrogen": 24}, "nominal_atomic_percent": {"Al": 21.65, "Si": 17.71, "O": 46.08, "N": 14.55}, "method": "One small cell of this glass, which a learned potential quenched from the melt. r²SCAN in the DFT code relaxed the atoms without spin, in a cell whose volume the potential had set, and HSE06 was run on the result. A gap lies between a cell's highest filled and lowest empty levels at Γ, so tail and defect states count. The formation energy is from the elements' crystals and O₂ and N₂ molecules, with no correction. The quench is many orders of magnitude faster than any real melt's, and the glass has no hydrogen or pores, so a deposited film may be denser or lighter. This composition may crystallise, unmix or lose nitrogen when it is really melted.", "check_against_measurements": "None of these values has been checked against measurements.", "atoms_in_the_cell": {"Al": 18, "N": 12, "O": 37, "Si": 14}, "shows_crystalline_order": false, "formation_energy_ev_per_atom": -2.508, "r2scan_gap_ev": 3.552, "hse06_gap_ev": 4.466, "relaxation": {"converged": true, "steps": 7, "energy_change_ev": -0.107, "largest_force_left_ev_per_angstrom": 0.048}, "structure_from_the_learned_potential": {"cubic_cell_side_angstrom": 9.915, "positions_angstrom": {"Al": [[0.151, 9.025, 2.914], [0.582, 1.388, 5.094], [8.086, 1.28, 1.571], [8.67, 7.599, 7.438], [4.751, 1.532, 4.033], [6.351, 4.013, 8.245], [6.187, 1.064, 9.649], [6.104, 8.599, 8.011], [8.072, 5.43, 3.256], [6.124, 6.047, 6.088], [2.946, 3.448, 1.993], [5.232, 1.182, 7.129], [3.662, 3.062, 8.782], [7.988, 8.114, 0.569], [5.179, 8.24, 0.99], [3.813, 8.148, 6.137], [8.775, 5.553, 0.101], [2.915, 5.383, 6.785]], "N": [[1.916, 9.04, 8.987], [6.876, 0.384, 7.731], [0.308, 4.471, 9.57], [5.429, 2.426, 8.584], [1.502, 2.937, 4.993], [8.757, 1.143, 5.585], [4.172, 1.7, 5.724], [3.125, 4.339, 0.296], [2.947, 3.644, 7.23], [1.952, 8.235, 6.187], [9.471, 9.283, 7.534], [4.384, 9.261, 7.594]], "O": [[9.553, 6.7, 6.301], [4.916, 8.312, 4.787], [2.266, 1.879, 1.753], [7.469, 8.839, 4.633], [2.106, 4.577, 2.948], [6.91, 7.396, 7.005], [9.084, 2.112, 8.09], [7.507, 0.021, 0.513], [6.46, 1.288, 3.973], [7.817, 4.119, 9.322], [4.333, 6.383, 6.316], [4.113, 6.905, 0.783], [6.193, 8.213, 2.4], [0.369, 7.67, 3.944], [8.683, 0.387, 2.981], [9.69, 8.625, 1.163], [6.368, 7.923, 9.636], [7.228, 3.908, 3.076], [4.568, 2.994, 2.88], [5.546, 4.76, 1.371], [1.601, 0.957, 6.585], [3.02, 1.455, 8.89], [3.874, 0.327, 3.162], [2.241, 6.044, 8.23], [1.188, 0.396, 3.689], [5.215, 5.248, 8.801], [1.384, 6.679, 0.596], [8.721, 7.076, 9.132], [4.645, 9.821, 0.254], [6.488, 2.132, 1.293], [9.578, 4.87, 3.956], [6.638, 4.523, 6.633], [1.781, 5.695, 5.299], [6.759, 6.385, 4.329], [8.228, 6.291, 1.634], [9.242, 2.251, 0.799], [2.049, 9.043, 1.751]], "Si": [[6.012, 3.461, 2.177], [7.769, 0.498, 4.403], [8.515, 0.77, 7.267], [1.247, 9.323, 7.342], [2.684, 2.404, 6.158], [1.741, 5.344, 9.579], [1.29, 8.284, 0.482], [9.231, 3.116, 9.369], [0.87, 7.157, 5.395], [3.451, 9.841, 8.955], [2.431, 0.526, 2.563], [1.178, 4.447, 4.243], [6.253, 7.964, 3.992], [4.517, 5.433, 0.308]]}}, "structure_relaxed_by_dft": {"cubic_cell_side_angstrom": 9.915, "positions_angstrom": {"Al": [[0.199, 9.031, 2.892], [0.584, 1.407, 5.105], [8.107, 1.269, 1.562], [8.671, 7.579, 7.415], [4.757, 1.518, 4.04], [6.338, 4.02, 8.237], [6.161, 1.08, 9.681], [6.096, 8.597, 7.993], [8.075, 5.425, 3.256], [6.119, 6.029, 6.098], [2.953, 3.476, 2.0], [5.248, 1.19, 7.113], [3.634, 3.051, 8.792], [7.976, 8.094, 0.55], [5.184, 8.236, 0.988], [3.81, 8.154, 6.132], [8.763, 5.545, 0.092], [2.912, 5.392, 6.821]], "N": [[1.915, 9.017, 8.973], [6.874, 0.371, 7.696], [0.304, 4.475, 9.568], [5.412, 2.422, 8.593], [1.533, 2.934, 4.963], [8.766, 1.147, 5.588], [4.173, 1.697, 5.722], [3.126, 4.349, 0.294], [2.944, 3.651, 7.239], [1.948, 8.233, 6.172], [9.469, 9.264, 7.526], [4.38, 9.278, 7.59]], "O": [[9.547, 6.691, 6.27], [4.955, 8.346, 4.814], [2.251, 1.91, 1.797], [7.508, 8.824, 4.624], [2.138, 4.62, 2.954], [6.911, 7.393, 6.999], [9.061, 2.102, 8.107], [7.49, 0.019, 0.509], [6.461, 1.252, 3.996], [7.805, 4.108, 9.332], [4.327, 6.391, 6.324], [4.118, 6.901, 0.806], [6.193, 8.214, 2.404], [0.373, 7.672, 3.927], [8.705, 0.398, 2.984], [9.663, 8.628, 1.145], [6.359, 7.912, 9.625], [7.246, 3.896, 3.067], [4.582, 2.979, 2.873], [5.557, 4.746, 1.349], [1.588, 0.964, 6.609], [2.971, 1.449, 8.924], [3.883, 0.32, 3.142], [2.236, 6.071, 8.254], [1.208, 0.395, 3.717], [5.223, 5.28, 8.789], [1.362, 6.684, 0.621], [8.72, 7.063, 9.116], [4.623, 9.811, 0.263], [6.514, 2.132, 1.296], [9.592, 4.87, 3.932], [6.629, 4.499, 6.617], [1.78, 5.685, 5.312], [6.758, 6.384, 4.33], [8.199, 6.287, 1.621], [9.257, 2.258, 0.809], [1.981, 9.068, 1.774]], "Si": [[6.019, 3.454, 2.179], [7.791, 0.489, 4.402], [8.516, 0.761, 7.275], [1.243, 9.318, 7.328], [2.7, 2.428, 6.147], [1.737, 5.353, 9.595], [1.269, 8.288, 0.468], [9.221, 3.119, 9.37], [0.876, 7.147, 5.378], [3.44, 9.844, 8.951], [2.432, 0.545, 2.58], [1.197, 4.453, 4.24], [6.272, 7.964, 4.0], [4.525, 5.432, 0.302]]}}, "run_times": ["a learned potential's quench at 7 K/ps in LAMMPS, 4 melts to a run, 4 runs (399 to 401 atoms): 4,212 to 4,991 s each on 4 vCPUs (AMD EPYC).", "a learned potential's quench of 6 small cells in LAMMPS (81 atoms): 264 s on 4 vCPUs (AMD EPYC).", "r²SCAN relaxation, 6 runs (79 to 81 atoms): 15 to 30 s each on 16 vCPUs (AMD EPYC).", "r²SCAN single point, 6 runs (79 to 81 atoms): 6 to 15 s each on 16 vCPUs (AMD EPYC, Intel Xeon).", "HSE06 single point, 6 runs (79 to 81 atoms): 11 to 38 s each on 16 vCPUs (AMD EPYC, Intel Xeon)."]}